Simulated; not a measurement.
{"formula": "Sr2SiN2", "space_group": "Cmce", "property": "orbital make-up of the electronic states", "method": {"name": "r²SCAN, with Löwdin's projections of the states", "program": "our DFT code", "known_error": "In our tests on 61 crystals, our DFT code and VASP agreed within 0.05 eV on a centre and 1 point on a share nine times in ten, but another choice of orbitals often changes a share by 10 to 60% of itself, and typically moves a centre by 0.1 eV, or by 0.3 for an early metal's d and 0.7 for a metal's p."}, "notes": ["Our DFT code projects the states on free atoms' orbitals, made orthogonal by Löwdin's method, and our own script averages over energy, so counts and shares are approximate.", "A shell's centre is the mean energy of the middle 80% of its filled states, over all its element's atoms, and its marks are the means around their 10% and 90% points. Its count includes its share of the bonds, so a formally empty shell has one too.", "What a shell has below the lowest energy that is counted, as in the 2s bands of N, O and F, is left out, so its count can be short.", "Energies are from the Fermi level, and states are counted down to −12 eV. A shell may have gaps between its marks, so its centre is a mean and needn't be a level. Weight in a distant band can pull a mark far out, and the centre too.", "Densities of states are of both spins, and are converged to about 5%, except beside narrow peaks and in dips. Those at the Fermi level are averaged over about 0.1 eV, so beside a steep edge they take in its tail.", "The rest of the states lies in shells that aren't named, such as most elements' outer s, or in no orbital, as between the atoms. Most metals' empty p shells aren't projected on, so their neighbours' counts and shares take in part of that weight.", "The empty d shell of Sr is projected on for the shares, and not for the counts.", "The d shell of Sr is wide enough to take in part of the neighbours' states, so its weight at the Fermi level can be too high."], "caution": "The crystal's structure or ground state is in some doubt; see the notes after the results.", "values": {"filled_shells": {"Si 3p": {"electrons_per_atom": 2.0, "centre_eV": -3.78, "lower_mark_eV": -5.6, "upper_mark_eV": -1.1}, "N 2p": {"electrons_per_atom": 4.6, "centre_eV": -3.28, "lower_mark_eV": -5.4, "upper_mark_eV": -1.8}}, "states_at_the_fermi_level_per_eV_per_atom": 0.052, "mean_states_per_eV_per_atom_in_ranges_from_the_fermi_level": {"−1.5 to 0 eV": 0.14, "−0.3 to 0 eV": 0.084, "0 to 0.3 eV": 0.084, "0 to 1.5 eV": 0.12}, "shares_at_the_fermi_level_percent": {"N 2p": 28, "Si 3p": 28, "Sr 4d": 26, "the rest": 18}, "states_at_the_fermi_level_per_eV_per_atom_of_its_element": {"Sr 4d": 0.034, "Si 3p": 0.072, "N 2p": 0.036}}, "structure": {"cell": {"a": 5.412, "b": 11.202, "c": 12.011}, "sites": [["Sr", "8f", 0, 0.053, 0.1408], ["Sr", "8f", 0, 0.1424, 0.5688], ["Si", "8f", 0, 0.2353, 0.3278], ["N", "8f", 0, 0.0847, 0.36], ["N", "8f", 0, 0.1629, 0.9342]], "relaxed_in": "r²SCAN", "starting_structure": "a guess, made by putting other elements into another crystal's structure, and relaxing or resizing it with learned potentials"}, "ground_state": {"method": "r²SCAN", "program": "our DFT code", "energy_above_hull_meV_per_atom": 108, "magnetic_order": "none"}, "notes_on_the_results": {"notes": ["Within 1.5 eV of the Fermi level the density of states, per eV and atom and averaged over about 0.1 eV, is highest (0.34) at the upper end of that range. Within 1.5 eV of the Fermi level it is lowest (0.040) at −0.05 eV.", "The remaining notes are on the crystal's structure and ground state.", "The ground state's bands, in r²SCAN, touch or overlap only slightly, and that functional can close a real gap."]}, "run_times": {"this_property": ["Our DFT code, r²SCAN single point with density of states, 2 runs (20 atoms, 147 k-points, 1,176-point k-mesh for the density of states): 52 to 65 s each on 16 vCPUs (AMD EPYC).", "Of these, the runs added for the analysis of the shells (methods run: r²SCAN) used 14 vCPU-minutes.", "Of these, the runs added for the analysis of the Fermi level (methods run: r²SCAN) used 17 vCPU-minutes.", "A calculation may also rest on runs that weren't added for it."]}}